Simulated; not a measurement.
{"property": "how strain changes a point defect's energies", "host": "zinc-blende BN", "formula": "BN", "defect": "a vacancy of N paired with an interstitial H", "symbol": "v_N–H_i", "method": "Plane-wave PAW DFT, in a supercell of 256 sites with one k-point away from Γ, Gaussian smearing of 0.01 eV and no symmetry, at 0 K and without vibrations, dispersion or spin–orbit coupling. Each charge starts from its own lowest site, structure and spin, which a search of many sites, rebonded shapes and random moves had found in r²SCAN and HSE06, without strain and with an older build. HSE06 relaxed the atoms to 0.005 eV/Å without strain, and to 0.01 at each strain of the series. DD-r²SCAN and r²SCAN each moved the atoms again, without strain. Each method has its own lattice and elastic constants, and its cutoff's middle is 510 eV in HSE06, 570 eV in DD-r²SCAN and 570 eV in r²SCAN. DD-r²SCAN is a dielectric-dependent global hybrid on r²SCAN, whose 22.4% of exact exchange is the inverse of r²SCAN's optical permittivity. G₀W₀ gives only the slope of the host's gap, on r²SCAN's orbitals and lattice and among 6×6×6 k-points. Each relaxed cell was searched for lower electronic states, with an open shell's net spin held. A strained one starts from the unstrained structure and magnetic order, so another form may come lower under strain. Dipoles come from the stress less the perfect supercell's, averaged over the defect's own symmetry. Charged formation energies have Kumagai and Oba's correction, with r²SCAN's static permittivity and its slope in the strain. Their dipoles take the band edge's own slope, in place of the program's estimated offset.", "known_error": "Against measurements, and as a share of their mean size, HSE06 missed the volumes of 12 dopants in Si, Ge, GaAs and diamond by 20% on average, the pressure shifts of 16 levels in Si, Ge, GaAs and InP by 19%, and the traceless dipoles of 6 defects in Si and diamond by 26%, with every clear sign right. Most of those levels' shifts are largely the band's own. No other host was checked, and so no oxide or nitride.", "definitions": "Strain and stress are positive in tension. The conventional cell's a lies along x and its b in the plane of x and y, and tensors are listed as xx, yy, zz, yz, xz and xy. The elastic dipole is minus the formation energy's slope in the strain, with the atoms' chemical potentials fixed. The relaxation volume is that energy's slope in the pressure, where 1 Å³ is 6.24 meV/GPa. It's the crystal's change of volume at a fixed number of sites. An atom's listed neighbours are only its nearest, and may leave out bonds that are over about a tenth longer. So these volumes and the series leave out the new site that a vacancy's atom may take elsewhere, which its formation volume and enthalpy would include. A charged defect's values depend on where its electrons go, and have the Fermi level tied to the valence band's top unless they name the conduction band. Where a strain splits either edge, dipoles and slopes take its mean, while the series takes the highest valence state and the lowest conduction one. Under biaxial strain the crystal is a film on the named plane with a free face, and under uniaxial stress a bar along the named direction with free sides, both by linear elasticity. Slopes are for the printed orientation under each equivalent plane or direction. The series takes at each sign the one that lowers the energy most, as if the defect could turn. Each charge is oriented and turned by itself, so the difference of two charges' printed slopes needn't be a level's.", "notes": ["By the search it can also take the charge -1 and +2, at which it wasn't strained.", "At a biaxial strain of -2% in HSE06, the charge +1 may have changed its form, as an atom moved 0.45 Å and its energy is 28 meV lower than the stresses account for.", "At a biaxial strain of -2% in HSE06, the charge 0 may have changed its form, as an atom moved 0.64 Å.", "At a biaxial strain of -1% in HSE06, the charge 0 may have changed its form, as an atom moved 0.65 Å and its energy is 32 meV lower than the stresses account for."], "host_crystal": {"space_group": "F-43m", "a_b_c_Å": {"HSE06": [3.596, 3.596, 3.596], "DD-r²SCAN": [3.592, 3.592, 3.592], "r²SCAN": [3.61, 3.61, 3.61]}, "volume_per_atom_Å3": {"HSE06": 5.81, "DD-r²SCAN": 5.79, "r²SCAN": 5.88}, "bulk_modulus_GPa": {"HSE06": 404, "DD-r²SCAN": 411, "r²SCAN": 390}, "elastic_constants_in_HSE06_GPa": {"C11": 841, "C12": 186, "C44": 482}, "band_gap_eV": {"HSE06": 5.8, "DD-r²SCAN": 6.7, "r²SCAN": 5.0}, "gap_under_pressure_meV_per_GPa": {"HSE06": 3.3, "DD-r²SCAN": 3.8, "r²SCAN": 3.3, "G₀W₀": 5.0}, "dipole_to_add_per_unit_charge_for_the_conduction_band_in_HSE06_eV": [1.3, 1.3, 1.3, 0.0, 0.0, 0.0]}, "states": [{"charge": 1, "net_spin_μB": 1, "structure_in_HSE06": {"point_group_within_0.04_Å": "3m", "in_words": "One H has 1 B at 1.22 Å, and lies 0.48 Å from a site of N, which in the perfect crystal has 4 neighbours at a mean 1.56 Å. The largest moments, in μB, are 0.15 on B.", "nearest_atoms_Å": ["H 0.00 0.00 0.00", "B 0.70 0.70 0.70"]}, "Bader_charges_and_volumes_in_HSE06": "H -0.63 e and 4.9 Å³; the perfect host's B +2.24 e and 1.5 Å³; the perfect host's N -2.24 e and 10.1 Å³", "elastic_dipole_eV": {"HSE06": [5.5, 5.5, 5.5, 3.8, 3.8, 3.8], "DD-r²SCAN": [5.6, 5.6, 5.6, 4.0, 4.0, 4.0], "r²SCAN": [5.6, 5.6, 5.6, 3.7, 3.7, 3.7]}, "relaxation_volume_Å3": {"HSE06": 2.2, "DD-r²SCAN": 2.2, "r²SCAN": 2.3}, "relaxation_volume_with_the_Fermi_level_at_the_conduction_band_Å3": {"HSE06": 2.7, "DD-r²SCAN": 2.8, "r²SCAN": 2.8}, "slopes_of_the_formation_energy": {"meV_per_%_of_biaxial_strain": {"(0 0 1), (0 1 0), (1 0 0)": {"HSE06": -86, "DD-r²SCAN": -87, "r²SCAN": -88}}, "meV_per_%_of_strain_under_uniaxial_stress": {"[1 1 0], [0 1 1], [1 0 1]": {"HSE06": -81, "DD-r²SCAN": -84, "r²SCAN": -81}, "[1 -1 0], [1 0 -1], [0 1 -1]": {"HSE06": -5, "DD-r²SCAN": -4, "r²SCAN": -7}}}}, {"charge": 0, "net_spin_μB": 0, "structure_in_HSE06": {"point_group_within_0.04_Å": "3m", "in_words": "One H has 1 B at 1.11 Å, and lies 0.68 Å from a site of N, which in the perfect crystal has 4 neighbours at a mean 1.56 Å.", "nearest_atoms_Å": ["H 0.00 0.00 0.00", "B 0.64 0.64 0.64"]}, "Bader_charges_and_volumes_in_HSE06": "H -0.69 e and 4.3 Å³", "elastic_dipole_eV": {"HSE06": [3.5, 3.5, 3.5, 10.6, 10.6, 10.6], "DD-r²SCAN": [3.8, 3.8, 3.8, 10.8, 10.8, 10.8], "r²SCAN": [3.8, 3.8, 3.8, 10.2, 10.2, 10.2]}, "relaxation_volume_Å3": {"HSE06": 1.4, "DD-r²SCAN": 1.5, "r²SCAN": 1.6}, "slopes_of_the_formation_energy": {"meV_per_%_of_biaxial_strain": {"(0 0 1), (0 1 0), (1 0 0)": {"HSE06": -55, "DD-r²SCAN": -59, "r²SCAN": -61}}, "meV_per_%_of_strain_under_uniaxial_stress": {"[1 1 0], [0 1 1], [1 0 1]": {"HSE06": -132, "DD-r²SCAN": -137, "r²SCAN": -132}, "[1 -1 0], [1 0 -1], [0 1 -1]": {"HSE06": 77, "DD-r²SCAN": 77, "r²SCAN": 71}}}}], "levels": [{"transition": "(+1/0)", "above_the_valence_band_eV": {"HSE06": 3.4, "DD-r²SCAN": 3.92, "r²SCAN": 2.92}, "growth_of_its_distance_from_the_valence_band_meV_per_GPa": {"HSE06": -5, "DD-r²SCAN": -4, "r²SCAN": -4}, "growth_of_its_distance_from_the_conduction_band_meV_per_GPa": {"HSE06": 8, "DD-r²SCAN": 8, "r²SCAN": 8}}], "agreement_of_the_methods": "Each of the defect's volumes and slopes has 3 methods. Of the 10 that aren't close to zero, they agree on every sign, and their range is a median 5% of the largest size. They agree on the order of the charges' volumes.", "series_in_HSE06": {"hydrostatic_pressure": {"volume_change_%": [-1.5, 0.0, 1.5], "pressure_GPa": [6.24, 0.0, -5.89], "band_gap_eV": [5.824, 5.805, 5.784], "charge_+1": {"change_in_formation_energy_meV": [80, 0, -87], "the_same_at_the_conduction_band_meV": [100, 0, -108], "mean_distance_from_H_to_its_1_nearest_B_Å": [1.223, 1.222, 1.221]}, "charge_0": {"change_in_formation_energy_meV": [49, 0, -57], "mean_distance_from_H_to_its_1_nearest_B_Å": [1.104, 1.107, 1.11]}, "(+1/0)_above_the_valence_band_eV": [3.365, 3.396, 3.426]}, "biaxial_strain_on_(0 0 1)_unless_another_is_named": {"strain_%": [-2.0, -1.0, 0.0, 1.0, 2.0], "stress_GPa": [-20.32, -9.8, 0.0, 9.12, 17.6], "volume_change_per_unit_strain": 1.56, "band_gap_eV": [5.566, 5.687, 5.805, 5.522, 5.257], "rise_of_the_valence_top_beyond_its_mean_slope_meV": [110, 52, 0, 95, 186], "what_spin–orbit_coupling_would_add_to_that_rise_meV": [-1, -1, 0, -8, -7], "charge_+1": {"change_in_formation_energy_meV": [54, 96, 0, -16, -70], "the_same_at_the_conduction_band_meV": [-185, -22, 0, -299, -618], "mean_distance_from_H_to_its_1_nearest_B_Å": [1.4, 1.239, 1.222, 1.223, 1.225]}, "charge_0": {"change_in_formation_energy_meV": [-444, -145, 0, -75, -181], "mean_distance_from_H_to_its_1_nearest_B_Å": [1.32, 1.331, 1.107, 1.111, 1.115]}, "(+1/0)_above_the_valence_band_eV": [2.899, 3.155, 3.396, 3.337, 3.286]}, "uniaxial_stress_along_[1 1 0]_unless_another_is_named": {"strain_%": [-1.0, 0.0, 1.0], "stress_GPa": [-9.84, 0.0, 9.25], "volume_change_per_unit_strain": 0.79, "band_gap_eV": [5.718, 5.805, 5.655], "rise_of_the_valence_top_beyond_its_mean_slope_meV": [53, 0, 47], "what_spin–orbit_coupling_would_add_to_that_rise_meV": [-7, 0, -7], "charge_+1": {"direction": ["[1 -1 0]", null, "[1 1 0]"], "change_in_formation_energy_meV": [46, 0, -44], "the_same_at_the_conduction_band_meV": [-40, 0, -193], "mean_distance_from_H_to_its_1_nearest_B_Å": [1.224, 1.222, 1.224]}, "charge_0": {"direction": ["[1 -1 0]", null, "[1 1 0]"], "change_in_formation_energy_meV": [-90, 0, -140], "mean_distance_from_H_to_its_1_nearest_B_Å": [1.107, 1.107, 1.11]}, "(+1/0)_above_the_valence_band_eV": [3.261, 3.396, 3.3]}}, "run_times": ["HSE06 relaxation and search for lower states of the perfect supercell, in the DFT code (256 atoms): 29 s on one H200.", "HSE06 relaxation and search for lower states, in the DFT code, 4 runs (256 atoms): 31 to 51 s each on one H200.", "HSE06 relaxations and searches for lower states under strain of the perfect supercell, in the DFT code (256 atoms): 44 s on one H100.", "HSE06 relaxations and searches for lower states under strain of the perfect supercell, in the DFT code, 3 runs (256 atoms): 42 to 103 s each on one H200.", "HSE06 relaxations and searches for lower states under strain, in the DFT code, 2 runs (256 atoms): 206 to 214 s each on one H200.", "DD-r²SCAN relaxation and search for lower states of the perfect supercell, in the DFT code (256 atoms): 29 s on one H200.", "DD-r²SCAN relaxation and search for lower states, in the DFT code, 2 runs (256 atoms): 50 to 57 s each on one H200.", "r²SCAN relaxation and search for lower states of the perfect supercell, in the DFT code (256 atoms): 100 s on 8 vCPUs (AMD EPYC).", "r²SCAN relaxation and search for lower states, in the DFT code, 2 runs (256 atoms): 387 to 440 s each on 8 vCPUs (AMD EPYC)."]}